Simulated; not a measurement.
{"series": "Pairs of P on a site of Si with a defect on a site of Si in orthorhombic Si2N2O, at the charge +1", "what_changes": "the partner", "about": "These values are gathered from the members' own records, and the series may have further members that aren't given here. A pair of members is compared in the methods that have both. The methods disagree on it if two put it in opposite orders, each by more than any stated margin, and it's otherwise too close to tell if one is within that margin. Signs are counted likewise. A percentage is null where the mean size is within the margin. Agreement between methods doesn't show that they're right.", "quantities": [{"quantity": "the relaxation volume with the Fermi level tied to the conduction band's edge, in Å³", "methods_and_checks": ["Plane-wave PAW DFT, from supercells' stresses, with each method on its own lattice. Against measurements, and as a share of their mean size, HSE06 missed the volumes of 12 dopants in Si, Ge, GaAs and diamond by 20% on average, the pressure shifts of 16 levels in Si, Ge, GaAs and InP by 19%, and the traceless dipoles of 6 defects in Si and diamond by 26%, with every clear sign right. Most of those levels' shifts are largely the band's own. No other host was checked, and so no oxide or nitride."], "members": [{"member": "Al on a site of Si", "HSE06": 8.7, "DD-r²SCAN": 9.4, "HSEsol": 8.4}, {"member": "B on a site of Si", "HSE06": -7.8, "DD-r²SCAN": -6.7, "r²SCAN": -6.9}], "agreement": {"margin": 0.7, "all methods": {"on_each_member's_sign": {"agree": 2, "disagree": 0}, "on_each_pair's_order": {"agree": 1, "disagree": 0}}, "DD-r²SCAN against HSE06": {"on_each_member's_sign": {"agree": 2, "disagree": 0}, "on_each_pair's_order": {"agree": 1, "disagree": 0}, "mean_difference": 0.9, "mean_absolute_difference_as_percent_of_the_mean_size": 10.9, "mean_absolute_difference_in_changes_between_members_as_percent_of_their_mean_size": 2.4}}}]}